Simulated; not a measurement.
{"property": "wetting of a surface by a metal: the energies of its first pseudomorphic layers", "metal": "Ti", "substrate": "Mo(110)", "series": ["Whole layers on Mo(110), by the metal", "Whole layers of Ti, by the substrate"], "slab": "The slab was cut from the bulk crystal, and its lowest 2 atoms are held. Its cell has 8 atoms.", "method": "Plane-wave PAW DFT, with a dipole correction, a 17×15 k-mesh and 0.15 eV of Gaussian smearing, from which the energies are extrapolated to none. r²SCAN+rVV10 (cutoff 450 eV) chose the structures. PBEsol (420 eV), rev-vdW-DF2 (420 eV) and RPBE (420 eV) relaxed those again wherever they give a value, with no wider search. Each of these has its own lattice constant. In the DFT code each final energy had a search for lower electronic states with collinear spins, which doesn't try every magnetic order. There is no spin–orbit, zero-point or thermal term, and no vibrations were calculated. The free atom is in each method's lowest state, which needn't be the real atom's.", "search": "Each layer has one atom in the face's smallest cell. It was relaxed from each deep hollow of the best stack so far. Each method then relaxed the best again from a shifted start with no symmetry, while the other places may be saddles. The buried layer began as the first, with its atom and the substrate's top one swapped. The face's smallest cell allows nothing with a longer period, such as a slightly denser or looser layer, a dislocation, a ripple, or an alloy or antiferromagnetic order within a layer, any of which could lie lower. The clean face is unreconstructed too, which favours wetting where the real one reconstructs.", "definitions": "A layer's energy is the best stack's with it less the best without it, for each atom, over the unstrained bulk metal. If the first is negative, a whole layer is lower than large islands on this bare surface, so the metal wets it in equilibrium. If it's positive, this pseudomorphic layer alone doesn't wet.", "known_errors": "This method missed our own mark against measurements. In r²SCAN+rVV10 the first layer's sign gave the observed growth in 29 of 35 pairs, and wrongly said 'wets' in 1 and 'does not wet' in 5, while guessing that metals alone are wetted gets 29. Most of the latter misses are cobalt's. Real growth needn't be in equilibrium, and no nitride or carbide was among those pairs. On twelve of their own faces, metals' layers, which should be zero, were within 0.04 eV of it (about 1% of their cohesive energies). The smallest cell can hold a layer that isn't stable. Growing a stack layer by layer can miss a lower one. ", "doubts": ["Some of these results are doubtful; see the notes after them."], "layers'_energies_over_the_bulk_metal_eV": {"layer 1": {"r²SCAN+rVV10": -0.56, "PBEsol": -0.55, "rev-vdW-DF2": -0.54, "RPBE": -0.45}, "layer 2": {"r²SCAN+rVV10": 0.04, "PBEsol": 0.08, "rev-vdW-DF2": 0.07, "RPBE": 0.09}, "layer 3": {"r²SCAN+rVV10": 0.09, "PBEsol": 0.07, "rev-vdW-DF2": 0.07, "RPBE": 0.1}}, "agreement_on_the_sign": {"layer 1": "all 4 methods agree", "layer 2": "too close to tell, as a value is within 0.04 eV of zero", "layer 3": "all 4 methods agree"}, "first_layer's_change_of_the_surface_energy_J_per_m2": {"r²SCAN+rVV10": -1.27, "PBEsol": -1.27, "rev-vdW-DF2": -1.22, "RPBE": -1.0}, "first_layer's_binding_against_free_atoms_eV": {"r²SCAN+rVV10": 5.43, "PBEsol": 6.37, "rev-vdW-DF2": 5.92, "RPBE": 5.26}, "first_layer_buried_under_the_substrate's_top_layer_over_lying_on_it_eV": {"r²SCAN+rVV10": 0.22, "PBEsol": 0.19, "rev-vdW-DF2": 0.17, "RPBE": 0.15}, "free_atom's_unpaired_electrons": {"r²SCAN+rVV10": 4.0, "PBEsol": 4.0, "rev-vdW-DF2": 3.5, "RPBE": 3.7}, "bulk_metal_cohesive_energy_eV": {"r²SCAN+rVV10": 4.87, "PBEsol": 5.82, "rev-vdW-DF2": 5.38, "RPBE": 4.81}, "in_r²SCAN+rVV10": {"surface_cell_ang": [[2.722, 0.0], [1.815, 2.566]], "bulk_metal": "hcp, with a = 2.928 Å and c = 4.625 Å", "principal_strains_of_the_layers_percent": {"against its own hcp (0001)": [7.4, -12.3], "against bcc (110) at the same volume per atom": [-3.3, -3.3]}, "clean_slab": {"work_function_eV": 4.72}, "with 1 layer": {"neighbours_beneath_from_the_first_layer_up": ["1 Mo at 2.67 Å, 1 Mo at 2.68 Å and 2 Mo at 3.10 Å, and straight above Mo at a depth of 4.38 Å"], "bader_charges_from_the_first_layer_up_e": [0.44], "Hirshfeld_moments_from_the_first_layer_up_muB": [1.13], "top_layer's_d_band_centre_within_-10_to_8_eV_of_the_Fermi_level_eV": 1.38, "work_function_eV": 4.12, "atoms_ang": ["Mo 0.000 0.000 2.000", "Mo 0.907 1.283 4.223", "Mo 0.001 0.000 6.447", "Mo 0.909 1.282 8.675", "Mo 0.003 -0.001 10.896", "Mo 0.911 1.282 13.124", "Mo 0.004 -0.002 15.342", "Mo 0.912 1.282 17.553", "Ti 1.821 2.566 19.717"]}, "with 2 layers": {"neighbours_beneath_from_the_first_layer_up": ["2 Mo at 2.77 Å and 2 Mo at 3.19 Å, and straight above Mo at a depth of 4.49 Å", "2 Ti at 2.76 Å and 1 Ti at 2.91 Å"], "Hirshfeld_moments_from_the_first_layer_up_muB": [-0.45, 1.33], "top_layer's_d_band_centre_within_-10_to_8_eV_of_the_Fermi_level_eV": 1.41, "work_function_eV": 4.24, "atoms_ang": ["Mo 0.000 0.000 2.000", "Mo 0.907 1.283 4.223", "Mo 0.001 0.000 6.447", "Mo 0.909 1.282 8.674", "Mo 0.002 -0.002 10.896", "Mo 0.910 1.281 13.124", "Mo 0.003 -0.003 15.342", "Mo 0.913 1.278 17.545", "Ti 1.819 2.562 19.831", "Ti 3.026 3.633 22.072"]}, "with 3 layers": {"neighbours_beneath_from_the_first_layer_up": ["2 Mo at 2.73 Å and 2 Mo at 3.15 Å, and straight above Mo at a depth of 4.44 Å", "2 Ti at 2.96 Å and 2 Ti at 3.35 Å, and straight above Mo at a depth of 4.74 Å", "2 Ti at 2.75 Å and 1 Ti at 2.92 Å"], "Hirshfeld_moments_from_the_first_layer_up_muB": [-0.76, -0.84, 1.42], "top_layer's_d_band_centre_within_-10_to_8_eV_of_the_Fermi_level_eV": 1.38, "work_function_eV": 4.2, "atoms_ang": ["Mo 0.000 0.000 2.000", "Mo 0.907 1.283 4.223", "Mo 0.000 0.000 6.447", "Mo 0.907 1.284 8.674", "Mo -0.001 0.001 10.896", "Mo 0.906 1.285 13.123", "Mo -0.002 0.002 15.341", "Mo 0.906 1.286 17.549", "Ti 1.813 2.570 19.780", "Ti 2.722 3.854 22.289", "Ti 3.901 4.945 24.521"]}, "with the buried layer": {"top_atoms_ang": ["Mo 0.904 1.285 13.123", "Mo -0.004 0.003 15.322", "Ti 0.903 1.286 17.576", "Mo 1.810 2.571 19.717"]}}, "notes_on_the_results": {"doubts": ["With the stack of 3, a layer moved from r²SCAN+rVV10's structure by 0.3 Å in PBEsol, 0.3 Å in rev-vdW-DF2 and 0.3 Å in RPBE, so that energy is of another structure, which also affects any that is counted from it."]}, "run_times": ["r²SCAN+rVV10 relaxation of a bulk metal in the DFT code, 2 runs (1 to 2 atoms): 9 to 12 s each on 8 vCPUs (AMD EPYC).", "r²SCAN+rVV10 relaxation of a clean slab (8 atoms): 81 s on 16 vCPUs (AMD EPYC).", "r²SCAN+rVV10 relaxation of whole layers, with the search for lower states, in the DFT code, 12 runs (9 to 11 atoms): 184 to 1,467 s each on 8 vCPUs (AMD EPYC).", "r²SCAN+rVV10 relaxation of whole layers from a shifted start, with no symmetry, in the DFT code, 4 runs (9 to 11 atoms): 43 to 182 s each on 8 vCPUs (AMD EPYC).", "PBEsol relaxation of a bulk metal in the DFT code, 2 runs (1 to 2 atoms): 7 to 9 s each on 8 vCPUs (AMD EPYC).", "PBEsol relaxation of a clean slab (8 atoms): 17 s on 16 vCPUs (AMD EPYC).", "PBEsol relaxation of whole layers, with the search for lower states, in the DFT code, 4 runs (9 to 11 atoms): 98 to 323 s each on 8 vCPUs (AMD EPYC).", "PBEsol relaxation of whole layers from a shifted start, with no symmetry, in the DFT code, 4 runs (9 to 11 atoms): 35 to 240 s each on 8 vCPUs (AMD EPYC).", "rev-vdW-DF2 relaxation of a bulk metal in the DFT code, 2 runs (1 to 2 atoms): 7 to 9 s each on 8 vCPUs (AMD EPYC).", "rev-vdW-DF2 relaxation of a clean slab (8 atoms): 16 s on 16 vCPUs (AMD EPYC).", "rev-vdW-DF2 relaxation of whole layers, with the search for lower states, in the DFT code, 4 runs (9 to 11 atoms): 87 to 314 s each on 8 vCPUs (AMD EPYC).", "rev-vdW-DF2 relaxation of whole layers from a shifted start, with no symmetry, in the DFT code, 4 runs (9 to 11 atoms): 39 to 110 s each on 8 vCPUs (AMD EPYC).", "RPBE relaxation of a bulk metal in the DFT code, 2 runs (1 to 2 atoms): 7 to 9 s each on 8 vCPUs (AMD EPYC).", "RPBE relaxation of a clean slab (8 atoms): 15 s on 16 vCPUs (AMD EPYC).", "RPBE relaxation of whole layers, with the search for lower states, in the DFT code, 4 runs (9 to 11 atoms): 84 to 280 s each on 8 vCPUs (AMD EPYC).", "RPBE relaxation of whole layers from a shifted start, with no symmetry, in the DFT code, 4 runs (9 to 11 atoms): 34 to 132 s each on 8 vCPUs (AMD EPYC).", "r²SCAN+rVV10 single point of a clean slab, with the search for lower states, in the DFT code (8 atoms): 79 s on 16 vCPUs (AMD EPYC).", "r²SCAN+rVV10 states of a free atom in the DFT code (1 atoms): 146 s on 8 vCPUs (AMD EPYC).", "PBEsol single point of a clean slab, with the search for lower states, in the DFT code (8 atoms): 32 s on 16 vCPUs (AMD EPYC).", "PBEsol states of a free atom in the DFT code (1 atoms): 24 s on 8 vCPUs (AMD EPYC).", "rev-vdW-DF2 single point of a clean slab, with the search for lower states, in the DFT code (8 atoms): 39 s on 16 vCPUs (AMD EPYC).", "rev-vdW-DF2 states of a free atom in the DFT code (1 atoms): 72 s on 8 vCPUs (AMD EPYC).", "RPBE single point of a clean slab, with the search for lower states, in the DFT code (8 atoms): 37 s on 16 vCPUs (AMD EPYC).", "RPBE states of a free atom in the DFT code (1 atoms): 65 s on 8 vCPUs (AMD EPYC)."]}